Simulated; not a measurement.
{"formula": "SrAlCmO4", "space_group": "I4mm", "property": "Bader charges", "method": {"name": "r²SCAN, with Bader's analysis of the density", "program": "our DFT code", "known_error": "In our tests on over 100 crystals, our DFT code's and VASP's mean charges of an element differed by 0.01 e in the median, and by about 0.3 e at most, in perchlorates, where our DFT code's match a calculation with all the electrons."}, "notes": ["Sites are numbered by element in the order of the structure's list, and are given only where an element's atoms differ by 0.05 e or more.", "A Bader charge is not an oxidation state: in a salt it's usually smaller, and in an alloy it also counts how the atoms share the space.", "Our own script averages the atoms' charges, and gives any maximum of the density on a bond between two like atoms of a non-metal or metalloid to those atoms.", "The values leave out spin–orbit coupling.", "The remaining notes are on the crystal's structure and ground state.", "Nearly all the compounds of Cm from which the hull is built are copies of like elements' compounds, so a missing competing phase is likelier than usual.", "The gap in r²SCAN is typically 20 to 30% too narrow, by our tests.", "With spin–orbit coupling a gap in r²SCAN is usually too narrow, so it needn't be nearer the real one than the gap without.", "r²SCAN can choose the wrong magnetic order, or give one to a crystal that really has none."], "structure": {"cell": {"a": 3.731, "c": 12.317}, "sites": [["Sr", "2a", 0, 0, 0], ["Al", "2a", 0, 0, 0.3595], ["Cm", "2a", 0, 0, 0.7156], ["O", "2a", 0, 0, 0.1955], ["O", "2a", 0, 0, 0.5213], ["O", "4b", 0, 0.5, 0.3496]], "relaxed_in": "r²SCAN", "starting_structure": "a guess, made by putting other elements into another crystal's structure, with its cell estimated from like compounds, by learned potentials and a fit to DFT's volumes"}, "values": {"mean_charges_e": {"Sr": 1.57, "Al": 2.59, "Cm": 2.07, "O": -1.56}, "charges_of_unlike_sites_e": {"O1": -1.5, "O2": -1.54, "O3": -1.59}, "mean_basin_volumes_Å3": {"Sr": 15.0, "Al": 3.1, "Cm": 16.8, "O": 12.7}}, "ground_state": {"method": "r²SCAN", "program": "our DFT code", "energy_above_hull_meV_per_atom": 3, "magnetic_order": "antiferromagnetic"}, "run_times": {"this_property": ["Our DFT code, r²SCAN single point with Bader charges (14 atoms, 200 k-points, spin-polarised): 51 s on 4 vCPUs (Intel Xeon)."]}}